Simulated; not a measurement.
{"property": "nucleation of a metal on a surface: a small cluster, flat against heaped", "metal": "Sn", "atoms": 4, "substrate": "W(110), with half a layer of O in threefold hollows (2×1)", "series": ["Sn clusters on W(110), with half a layer of O in threefold hollows (2×1), by the number of atoms", "Clusters of 4 atoms on W(110), with half a layer of O in threefold hollows (2×1), by the metal", "Clusters of 4 Sn atoms, by the substrate"], "slab": "The slab was cut from the bulk crystal, with 4 atomic layers. The lowest 2 are held at the bulk's places. Its cell has 72 atoms.", "method": "Plane-wave PAW DFT, with a dipole correction, a 3×3 k-mesh and 0.15 eV of Gaussian smearing, from which the energies are extrapolated to none. r²SCAN+rVV10 (cutoff 570 eV) chose the structures. RPBE (510 eV) and PBEsol (510 eV) relaxed those again wherever they give a value, with no wider search. All are on r²SCAN+rVV10's lattice. In the DFT code each final energy had a search for lower electronic states with collinear spins, which doesn't try every magnetic order. There is no spin–orbit, zero-point or thermal term, and no vibrations were calculated. The free atom is in each method's lowest state, which needn't be the real atom's.", "search": "The learned potentials PET-MAD-S v1.6.0 and PET-OMat-S v1.0.0 (with D3) and a third one relaxed 450 random, grown and altered starts, and any that split or came within 4.3 Å of its periodic image was dropped. r²SCAN+rVV10 at 450 eV on a 2×2 k-mesh shifted off Γ began to relax 18 of their low structures, and went on with 8, of which 4 had the full settings. A potential also chose some of the relaxations' steps, but every structure here ends on DFT's own forces (at most 0.06 eV/Å, or 0.08 in the other relaxed methods).", "definitions": "A cluster is heaped if an atom sits on top of others, or stands over 1.2 Å above one and clearly further from the slab, so an upright one counts. Any other is called flat, and can be tilted, puckered or even three-dimensional. Either may be a saddle. One under which a bond of the slab has parted counts apart, as reacted. Reactions, alloying and defects weren't searched for. But for their difference, the energies are of the lower of flat and heaped, and a positive binding is a gain.", "known_errors": "This method missed our own marks against measurements. In r²SCAN+rVV10, dimers' binding on metals had a median error of 47% (0.09 eV; always guessing the measured median gives 34%), too strong in 6 of 14, with the right sign in 10 of 11 changes over 0.1 eV. Lone atoms' binding, nearly all on metals, had a median error of 26% (0.53 eV; always guessing the measured median gives 15%), too strong in 21 of 26, with the right sign in 48 of 62 changes over 0.1 eV. Whether the flat cluster of six is the lower gave the observed wetting in 50 of 59 pairs, and wrongly said 'wets' in 9 and 'does not wet' in 0, while guessing that metals alone are wetted gets 50. No nitride, silica or passivated face was among these. A search of twice the effort from another seed, on 25 random pairs of this sort, ended over 0.1 eV lower for 8 of 129 structures and as much higher for 1 (by at most 1.2 eV, or 11% of that one's binding against free atoms). It found 6 forms that the first hadn't, and missed 3. With a denser mesh (and a metal one layer thicker) or a wider sheet, the binding per atom of 12 clusters of four against free atoms moved by at most 0.09 eV (2%). Heaped less flat moved by at most 0.11 eV (10% of its mean size), but for one case whose new search missed the lowest heap, by 2.0 eV.", "doubts": ["Some of these results are doubtful; see the notes after them."], "note": "Its flat form's atoms differ in height by 1.0 Å, so that form isn't a level layer.", "energies_eV": {"heaped less flat, for the whole cluster (positive if flat is lower)": {"r²SCAN+rVV10": 0.58, "RPBE": 0.19, "PBEsol": 0.43}, "binding per atom, against lone adatoms": {"r²SCAN+rVV10": -0.07, "RPBE": -0.14, "PBEsol": -0.09}, "binding of the last atom, against a lone adatom": {"r²SCAN+rVV10": -0.3, "RPBE": -0.46, "PBEsol": -0.4}, "binding per atom, against free atoms": {"r²SCAN+rVV10": 3.51, "RPBE": 2.69, "PBEsol": 3.62}, "binding against two clusters, of 2 and 2 atoms": {"r²SCAN+rVV10": -0.34, "RPBE": -0.54, "PBEsol": -0.52}}, "agreement_on_the_sign": {"heaped less flat, for the whole cluster (positive if flat is lower)": "all 3 methods agree", "binding per atom, against lone adatoms": "all 3 methods agree"}, "structures_in_r²SCAN+rVV10": {"surface_cell_ang": [[10.95, 0.0], [-3.65, 10.32]], "flat": {"shape": "three-dimensional", "raised_atoms": 0, "distances_between_neighbours_ang": [2.96, 2.99, 3.07, 3.53], "each_atom's_nearest_in_the_slab_ang": ["W 2.85, W 2.95, O 2.95, W 3.13", "W 2.93, W 2.93, W 3.00, O 3.00, O 3.24", "O 2.40", "O 2.15"], "heights_over_the_clean_slab's_highest_atom_but_H_ang": [1.27, 1.29, 1.2, 2.18], "largest_move_of_a_slab_atom_but_H_ang": 0.22, "bader_charge_e": 1.03, "atoms'_Hirshfeld_moments_muB": [0.0, 0.0, 0.0, 0.0], "moment_of_the_cell_muB": 0.0, "work_function_eV": 4.45, "binding_within_the_cluster_lifted_off_and_frozen_eV": 6.41, "binding_of_that_frozen_cluster_to_the_slab_eV": 7.64, "distance_to_its_periodic_image_ang": 6.4, "atoms_from_its_middle_ang": ["Sn -2.04 0.17 -0.21", "Sn -1.00 -2.63 -0.20", "Sn 2.30 2.74 -0.29", "Sn 0.74 -0.28 0.70"], "nearest_slab_atoms_ang": ["O 1.17 -0.27 -1.41", "O 0.20 2.33 -1.38", "W -1.36 1.51 -2.64", "W 3.19 4.08 -2.67", "W 1.44 1.35 -2.71", "W -2.22 -3.81 -2.59", "W -0.46 -1.08 -2.62", "W -3.13 -1.23 -2.56", "O -4.66 -0.31 -1.47", "W 0.45 -3.66 -2.61", "O -3.72 -2.93 -1.45", "W 0.55 3.95 -2.64", "W 4.09 1.50 -2.64", "O 1.97 -2.86 -1.46", "W -3.98 1.38 -2.58", "O 4.66 4.84 -1.43"]}, "heaped": {"shape": "planar", "raised_atoms": 1, "distances_between_neighbours_ang": [2.79, 2.8, 2.98, 3.02], "each_atom's_nearest_in_the_slab_ang": ["O 2.83, W 2.84, W 3.00, W 3.08", "W 2.86, W 2.97, O 3.03, O 3.19, W 3.22", "W 2.85, W 2.90, W 2.98, O 3.07, O 3.11", "O 4.54"], "heights_over_the_clean_slab's_highest_atom_but_H_ang": [1.25, 1.4, 1.25, 3.67], "largest_move_of_a_slab_atom_but_H_ang": 0.19, "bader_charge_e": 0.54, "atoms'_Hirshfeld_moments_muB": [0.0, 0.0, 0.0, 0.0], "moment_of_the_cell_muB": 0.0, "work_function_eV": 4.47, "binding_within_the_cluster_lifted_off_and_frozen_eV": 7.26, "binding_of_that_frozen_cluster_to_the_slab_eV": 6.21, "distance_to_its_periodic_image_ang": 5.0, "atoms_from_its_middle_ang": ["Sn -1.27 3.13 -0.64", "Sn 0.13 0.46 -0.50", "Sn 0.81 -2.44 -0.64", "Sn 0.32 -1.15 1.78"], "nearest_slab_atoms_ang": ["O -3.78 2.66 -1.86", "W -0.59 4.46 -3.06", "W 2.15 -3.30 -3.01", "W 0.30 1.87 -2.98", "W -0.52 -3.44 -3.02", "W 1.23 -0.69 -3.01", "W -2.36 1.72 -3.05", "O 2.83 0.15 -1.84", "O -1.99 -2.53 -1.88", "O 3.67 -2.48 -1.86", "O 1.90 2.75 -1.85", "W -1.41 -0.84 -3.00", "W -3.22 4.34 -3.02", "O 0.91 5.30 -1.87", "O -2.87 0.05 -1.88"]}}, "lone_adatom": {"binding_against_the_free_atom_eV": {"r²SCAN+rVV10": 3.58, "RPBE": 2.83, "PBEsol": 3.72}, "in_r²SCAN+rVV10": {"each_atom's_nearest_in_the_slab_ang": ["O 2.51, W 2.86"], "heights_over_the_clean_slab's_highest_atom_but_H_ang": [1.2], "largest_move_of_a_slab_atom_but_H_ang": 0.11, "bader_charge_e": 0.42, "atoms'_Hirshfeld_moments_muB": [0.0], "moment_of_the_cell_muB": 0.0, "work_function_eV": 4.88}}, "free_atom's_unpaired_electrons": {"r²SCAN+rVV10": 2.0, "RPBE": 2.0, "PBEsol": 2.0}, "clean_slab_in_r²SCAN+rVV10": {"work_function_eV": 5.13}, "other_runs": "Those of the lone adatom, the clean slab and the other references are in this pair's record of two atoms, and each smaller cluster's in its own.", "notes_on_the_results": {"doubts": ["With 4 Sn a learned potential gave a lower structure that came too near its periodic image, such as an endless chain, so a larger cell may hold a lower and longer shape.", "The program questioned the state or energy of the free atom in PBEsol (fractionally_occupied_shell)."]}, "run_times": ["relaxations with a learned potential, and not DFT, 5 runs (76 atoms): 1 to 16 s each on one shared H100.", "search for a cluster's structures on the learned potential PET-MAD-S v1.6.0 (76 atoms): 480 s on 8 vCPUs (AMD EPYC).", "search for a cluster's structures on the learned potential PET-OMat-S v1.0.0 (76 atoms): 400 s on 8 vCPUs (Intel Xeon).", "r²SCAN+rVV10 points of a first look at a cluster, in the DFT code, 9 runs (76 atoms): 10 to 14 s each on one H100.", "r²SCAN+rVV10 points of a first look at a cluster (first steps chosen on PET-MAD-S v1.6.0, corrected to them), in the DFT code, 7 runs (76 atoms): 18 to 24 s each on one H100.", "r²SCAN+rVV10 points of a first look at a cluster (first steps chosen on PET-OMat-S v1.0.0, corrected to them), in the DFT code, 2 runs (76 atoms): 17 to 19 s each on one H100.", "r²SCAN+rVV10 points that relax a cluster (first steps chosen on PET-OMat-S v1.0.0, corrected to them), in the DFT code (76 atoms): 18 s on one H100.", "r²SCAN+rVV10 points that relax a cluster (first steps chosen on PET-MAD-S v1.6.0, corrected to them), in the DFT code, 2 runs (76 atoms): 20 to 39 s each on one H100.", "r²SCAN+rVV10 points that relax a cluster, with the search for lower states, in the DFT code, 2 runs (76 atoms): 45 to 50 s each on one H100.", "r²SCAN+rVV10 points that relax a cluster, with the search for lower states (first steps chosen on PET-MAD-S v1.6.0, corrected to them), in the DFT code, 2 runs (76 atoms): 48 to 55 s each on one H100.", "RPBE points that relax a cluster, with the search for lower states, in the DFT code (76 atoms): 31 s on one H100.", "PBEsol points that relax a cluster, with the search for lower states, in the DFT code (76 atoms): 26 s on one H100.", "r²SCAN+rVV10 single points of a cluster lifted off its slab, with the search for lower states, in the DFT code, 2 runs (4 atoms): 10 to 18 s each on one H100.", "RPBE points that relax a cluster, with the search for lower states (first steps chosen on PET-MAD-S v1.6.0, corrected to them), in the DFT code (76 atoms): 41 s on one H100.", "PBEsol points that relax a cluster, with the search for lower states (first steps chosen on PET-MAD-S v1.6.0, corrected to them), in the DFT code (76 atoms): 34 s on one H100."]}